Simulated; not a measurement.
{"reaction": "Ir(cod)Cp + HI → Ir(cod)I + CpH", "what": "Protolysis in the gas: the I of HI takes the place of Cp on Ir, and that leaves with its H.", "abbreviations": {"cod": "1,5-cyclooctadiene, C8H12", "CpH": "cyclopentadiene, C5H6", "Cp": "cyclopentadienyl, C5H5"}, "about": "One reaction of two uncharged molecules in the gas. The first is a precursor for atomic layer or chemical vapour deposition, a fragment of one or the product of its earlier exchanges, and the other a co-reactant, etchant, by-product or radical that it may meet. Such reactions run where doses overlap, and are only analogues of those on a surface. The reaction was listed by rule, so the same pair may react faster in another way, and its molecules may never have been made. Each is taken as a monomer, though some, such as BH3 and many of Al's, dimerise. Formulas show which atoms are joined, and no multiple bonds.", "method": {"program": "PySCF 2.15.1, in Gaussian basis sets with density fitting. Elements beyond Kr have scalar-relativistic core potentials, and lighter ones no relativity.", "search": "The learned potential OrbMol-v2 searched each molecule's shapes, conformers and spins. It sought the path from random guesses with the bonds half made, and by drawing the free molecules together, and followed each saddle down on both sides. Isomers of one complex are taken to interconvert freely.", "structures": "The lowest few forms of each molecule and the lowest path's saddles were relaxed in ωB97X-D3(BJ), in def2-TZVP with def2-SVP on C and H. So were that path's intermediates, and the reactants' complex and the deepest one where the potential binds them by over 34 kJ/mol, in one whole spin. That functional also gave the harmonic vibrations (by finite differences), the dipoles, the Mayer bond orders and the Hirshfeld charges, whose free atoms are spherical, spin-restricted Hartree–Fock ones.", "energies": "Single points on those structures in def2-TZVPD, with no counterpoise correction. ωB97M-V is the main method, and each molecule has the spin that is lowest in it. Open shells are unrestricted, and so is a singlet saddle, pair's complex or molecule with a partly filled d shell, where ωB97X-D3(BJ) finds that lower. Those states were tested for stability only in that functional, from which the others start. The d⁰ molecules of Cr, Ru and Os were tested too, unless a doubt says otherwise, but are taken as open shells only where all four functionals prefer that by 8 kJ/mol or more, since exact exchange favours it. Other singlet molecules are restricted and untested. r²SCAN has no exact exchange, and usually puts barriers too low. Spin–orbit coupling is left out, but for the levels of free O, OH and halogen atoms, which are from separate first-order PBE0 runs in our DFT code.", "thermal_terms": "Ideal gases at 1 bar, of rigid rotors with unscaled harmonic vibrations, each in one conformer. The entropy of modes under about 100 cm⁻¹ is damped by Grimme's formula. All the methods share these terms.", "rates": "Transition-state theory from the free reactants over each saddle, with Eckart's tunnelling. That is in series with their meeting, as hard spheres 5 Å across, and with the products' parting, by detailed balance with such a meeting (or for a single product, with its falling apart at kT/h). They're forward rates, in the limit of high pressure, with any complex in a steady state. An error of 10 kJ/mol changes one eightfold at 300 °C. The shared entropies' error can be tenfold too, and isn't in the spread."}, "known_errors": ["Against measurements on small molecules, ωB97M-V missed three of our five marks. Its reaction enthalpies are off by 7 kJ/mol on average (8%) in 27 cases with no transition metal, which passed, and by 20 (24%) in 14 with one, which missed. Its 16 rates of abstraction are off threefold on average, which passed. Its 12 other rates are off twentyfold, and their changes between like cases by 106%, which missed. The worst are its only two of transition metals: Ti(NMe2)4 with NH3 is ten million times too slow, for no known reason, and Fe(CO)4 with H2, which changes spin, 20,000 times too fast. Its 20 activation energies are off by 7 kJ/mol (42%), which missed. In that order CCSD(T), which lacks that Ti case, is off by 6%, 16%, elevenfold, eightfold and 21%. Four more cases have no calculated rate. Nearly all the rates are of silanes and germanes, and none is of Mo, W, Ru, Rh or Ir, nor of an exchange between centres, a silylation, an addition to an oxo or a transfer of O.", "In 47 random cases with a rate, most of them small, a separate search from other random starts gave one over ten times higher in 1 (2%), by 300,000 times, and over ten times lower in 2.", "DFT refines only the potential's lowest saddle for a stage, unless that fails. "], "molecules": {"Ir(cod)Cp": {"spin": "singlet", "reacting_bonds": ["Ir–C 2.19 Å, order 0.47; summed over that group's 5 donor atoms, 1.99"], "charges_e": ["Ir +0.19"], "dipole_D": 0.89, "symmetry_number": 1}, "HI": {"spin": "singlet", "reacting_bonds": ["H–I 1.61 Å, order 0.99"], "dipole_D": 0.51, "symmetry_number": 1}, "Ir(cod)I": {"spin": "singlet", "reacting_bonds": ["Ir–I 2.57 Å, order 0.88"], "charges_e": ["Ir +0.19"], "dipole_D": 5.0, "symmetry_number": 1}, "CpH": {"spin": "singlet", "reacting_bonds": ["H–C 1.11 Å, order 0.92"], "dipole_D": 0.49, "symmetry_number": 2}}, "reaction_enthalpy_at_298_K_kJ_mol": {"ωB97M-V": 87.4, "PW6B95-D3(BJ)": 74.5, "PBE0-D3(BJ)": 73.3, "r²SCAN-D4": 65.9, "range": "21.5 kJ/mol, 29% of their mean size", "signs": "agree"}, "of_which_zero_point_kJ_mol": 9.0, "reaction_entropy_at_298_K_J_mol_K": 41.6, "ωB97M-V_reaction_free_energy_at_1_bar_kJ_mol": {"100 °C": 72.1, "200 °C": 68.3, "300 °C": 64.7, "400 °C": 61.4}, "paths": [{"whole_spin": "singlet", "tries": 224, "path": "The lowest found. A lower one may exist.", "stages": [{"imaginary_mode_cm-1": "209i", "enthalpy_over_the_free_reactants_at_298_K_kJ_mol": {"ωB97M-V": 78.7, "PW6B95-D3(BJ)": 68.5, "PBE0-D3(BJ)": 62.4, "r²SCAN-D4": 56.5, "range": "22.2 kJ/mol, 33% of their mean size", "signs": "agree"}, "of_which_zero_point_kJ_mol": 10.5, "entropy_at_298_K_J_mol_K": -154.5, "parting": ["Ir–C 2.22 Å, order 0.52; summed over that group's 5 donor atoms, 1.98", "H–I 2.44 Å, order 0.24"], "forming": ["Ir–I 3.98 Å, order 0.13", "H–C 1.17 Å, order 0.72"], "charge_on_the_first_reactants_atoms_e": 0.59, "structure_Å": "Ir 0.00 0.00 0.00; C -0.27 -0.40 -2.06; H 0.68 -0.77 -2.47; C -0.36 1.01 -1.84; H 0.53 1.60 -2.09; C -1.68 1.77 -1.90; H -2.37 1.24 -2.56; H -1.51 2.75 -2.35; C -2.29 1.94 -0.50; H -3.38 2.07 -0.55; H -1.89 2.85 -0.03; C -1.95 0.77 0.41; H -2.00 1.01 1.48; C -2.05 -0.59 0.06; H -2.11 -1.32 0.88; C -2.58 -1.10 -1.28; H -3.36 -0.41 -1.65; H -3.07 -2.06 -1.09; C -1.46 -1.30 -2.31; H -1.83 -1.16 -3.34; H -1.11 -2.34 -2.22; C 0.77 -0.34 2.05; H 0.14 -0.71 2.86; C 1.62 -1.22 1.19; H 2.28 -1.95 1.68; C 2.20 -0.24 0.22; H 2.85 -0.52 -0.61; C 1.90 1.07 0.61; H 2.24 1.98 0.12; C 1.02 1.01 1.75; H 0.58 1.88 2.26; I -0.50 -3.94 0.30; H 0.90 -1.98 0.65"}], "lowest_complexes_found": [{"what": "the products' complex", "enthalpy_over_the_free_reactants_at_298_K_kJ_mol": {"ωB97M-V": -48.3, "PW6B95-D3(BJ)": -47.4, "PBE0-D3(BJ)": -55.1, "r²SCAN-D4": -48.7, "range": "7.7 kJ/mol, 15% of their mean size", "signs": "agree"}, "entropy_at_298_K_J_mol_K": -165.6, "parting": ["Ir–C 2.17 Å, order 0.47; summed over that group's 5 donor atoms, 2.30", "H–I 2.76 Å, order 0.00"], "forming": ["Ir–I 2.70 Å, order 0.75", "H–C 1.09 Å, order 0.95"], "charge_on_the_first_reactants_atoms_e": 0.22}, {"what": "the reactants' complex", "enthalpy_over_the_free_reactants_at_298_K_kJ_mol": {"ωB97M-V": -26.1, "PW6B95-D3(BJ)": -28.7, "PBE0-D3(BJ)": -31.7, "r²SCAN-D4": -29.7, "range": "5.6 kJ/mol, 19% of their mean size", "signs": "agree"}, "entropy_at_298_K_J_mol_K": -145.3, "parting": ["Ir–C 2.20 Å, order 0.47; summed over that group's 5 donor atoms, 1.99", "H–I 1.64 Å, order 0.87"], "forming": ["Ir–I 4.14 Å, order 0.04", "H–C 2.66 Å, order 0.00"], "charge_on_the_first_reactants_atoms_e": 0.05}]}], "rates": {"°C": [100, 200, 300, 400], "log10_rate_constant_cm3_per_molecule_and_s": {"ωB97M-V": [-25.6, -23.2, -21.6, -20.5], "PW6B95-D3(BJ)": [-24.2, -22.0, -20.7, -19.7], "PBE0-D3(BJ)": [-23.3, -21.4, -20.1, -19.2], "r²SCAN-D4": [-22.5, -20.7, -19.6, -18.7], "range": [3.1, 2.5, 2.0, 1.8]}, "ωB97M-V_log10_chance_per_collision": [-15.9, -13.6, -12.0, -11.0], "ωB97M-V_limited_at_300_°C_by": "a saddle", "ωB97M-V_tunnelling_factor_at_the_highest_saddle": [1.0, 1.0, 1.0, 1.0]}, "run_times": ["search over shapes, conformers and spins, with the learned potential OrbMol-v2 (31 atoms): 260 s on 16 vCPUs (AMD EPYC).", "ωB97X-D3(BJ) relaxations and vibrations, and single points in four functionals, in PySCF (31 atoms): 3,914 s on 16 vCPUs (AMD EPYC).", "search over shapes, conformers and spins, with the learned potential OrbMol-v2, 3 runs (2 to 22 atoms): 7 to 54 s each on 4 vCPUs (AMD EPYC, Intel Xeon).", "ωB97X-D3(BJ) relaxations and vibrations, and single points in four functionals, in PySCF, 2 runs (2 to 11 atoms): 11 to 154 s each on 4 vCPUs (AMD EPYC).", "ωB97X-D3(BJ) relaxations and vibrations, and single points in four functionals, in PySCF (22 atoms): 3,077 s on 8 vCPUs (Intel Xeon).", "search for a reaction's path, with the learned potential OrbMol-v2, 2 runs (33 atoms): 1,804 to 2,069 s each on 16 vCPUs (Intel Xeon).", "ωB97X-D3(BJ) saddle search and vibrations, and single points in four functionals, in PySCF (33 atoms): 3,546 s on 16 vCPUs (AMD EPYC).", "ωB97X-D3(BJ) relaxation of a complex, its vibrations, and single points in four functionals, in PySCF, 2 runs (33 atoms): 5,727 to 7,586 s each on 16 vCPUs (AMD EPYC, Intel Xeon)."]}